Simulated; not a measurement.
{"series": "Reactions of SiH(CH3)3 in the gas: insertion at Si–H", "what_changes": "the other molecule", "about": "These values are gathered from the members' own records, and the series may have further members that aren't given here. A pair of members is compared in the methods that have both. The methods disagree on it if two put it in opposite orders, each by more than any stated margin, and it's otherwise too close to tell if one is within that margin. Signs are counted likewise. A percentage is null where the mean size is within the margin. Agreement between methods doesn't show that they're right.", "quantities": [{"quantity": "the reaction's enthalpy at 298 K, in kJ/mol", "methods_and_checks": ["Single points in def2-TZVPD in PySCF, on ωB97X-D3(BJ) structures (or in a few cases ωB97X-V's) that the learned potential OrbMol-v2 proposed, with harmonic thermal terms. Each is one reaction of free molecules in the gas, which was listed by rule, and the pair may react faster in another way. Against measurements on small molecules, ωB97M-V missed three of our five marks. Its reaction enthalpies are off by 7 kJ/mol on average (8%) in 27 cases with no transition metal, which passed, and by 20 (24%) in 14 with one, which missed. Its 16 rates of abstraction are off threefold on average, which passed. Its 12 other rates are off twentyfold, and their changes between like cases by 106%, which missed. The worst are its only two of transition metals: Ti(NMe2)4 with NH3 is ten million times too slow, for no known reason, and Fe(CO)4 with H2, which changes spin, 20,000 times too fast. Its 20 activation energies are off by 7 kJ/mol (42%), which missed. In that order CCSD(T), which lacks that Ti case, is off by 6%, 16%, elevenfold, eightfold and 21%. Four more cases have no calculated rate. Nearly all the rates are of silanes and germanes, and none is of Mo, W, Ru, Rh or Ir, nor of an exchange between centres, a silylation, an addition to an oxo or a transfer of O."], "members": [{"member": "SiH(CH3)3 + GeH2 → CH3Si(CH3)2GeH3", "note": "Its own record has doubts.", "ωB97M-V": -165.7, "PW6B95-D3(BJ)": -170.1, "PBE0-D3(BJ)": -189.2, "r²SCAN-D4": -191.8}, {"member": "SiH(CH3)3 + SiCl2 → CH3Si(CH3)2SiHCl2", "note": "Its own record has doubts.", "ωB97M-V": -131.9, "PW6B95-D3(BJ)": -141.6, "PBE0-D3(BJ)": -160.3, "r²SCAN-D4": -157.3}, {"member": "SiH(CH3)3 + SiF2 → CH3Si(CH3)2SiHF2", "note": "Its own record has doubts.", "ωB97M-V": -105.1, "PW6B95-D3(BJ)": -120.5, "PBE0-D3(BJ)": -137.8, "r²SCAN-D4": -139.2}, {"member": "SiH(CH3)3 + SiH2 → CH3Si(CH3)2SiH3", "note": "Its own record has doubts.", "ωB97M-V": -215.0, "PW6B95-D3(BJ)": -229.4, "PBE0-D3(BJ)": -244.7, "r²SCAN-D4": -247.3}, {"member": "SiH(CH3)3 + SiHCl → CH3Si(CH3)2SiH2Cl", "note": "Its own record has doubts.", "ωB97M-V": -176.1, "PW6B95-D3(BJ)": -187.6, "PBE0-D3(BJ)": -204.7, "r²SCAN-D4": -204.7}], "agreement": {"margin": 4.0, "all methods": {"on_each_member's_sign": {"agree": 5, "disagree": 0}, "on_each_pair's_order": {"agree": 10, "disagree": 0}}, "PW6B95-D3(BJ) against ωB97M-V": {"on_each_member's_sign": {"agree": 5, "disagree": 0}, "on_each_pair's_order": {"agree": 10, "disagree": 0}, "mean_difference": -11.1, "mean_absolute_difference_as_percent_of_the_mean_size": 7.0, "mean_absolute_difference_in_changes_between_members_as_percent_of_their_mean_size": 10.1}, "PBE0-D3(BJ) against ωB97M-V": {"on_each_member's_sign": {"agree": 5, "disagree": 0}, "on_each_pair's_order": {"agree": 10, "disagree": 0}, "mean_difference": -28.6, "mean_absolute_difference_as_percent_of_the_mean_size": 18.0, "mean_absolute_difference_in_changes_between_members_as_percent_of_their_mean_size": 7.5}, "r²SCAN-D4 against ωB97M-V": {"on_each_member's_sign": {"agree": 5, "disagree": 0}, "on_each_pair's_order": {"agree": 10, "disagree": 0}, "mean_difference": -29.3, "mean_absolute_difference_as_percent_of_the_mean_size": 18.5, "mean_absolute_difference_in_changes_between_members_as_percent_of_their_mean_size": 8.9}}}, {"quantity": "the enthalpy of the fastest path's highest saddle over the free reactants at 298 K, in kJ/mol", "methods_and_checks": ["Single points in def2-TZVPD in PySCF, on ωB97X-D3(BJ) structures (or in a few cases ωB97X-V's) that the learned potential OrbMol-v2 proposed, with harmonic thermal terms. Each is one reaction of free molecules in the gas, which was listed by rule, and the pair may react faster in another way. Against measurements on small molecules, ωB97M-V missed three of our five marks. Its reaction enthalpies are off by 7 kJ/mol on average (8%) in 27 cases with no transition metal, which passed, and by 20 (24%) in 14 with one, which missed. Its 16 rates of abstraction are off threefold on average, which passed. Its 12 other rates are off twentyfold, and their changes between like cases by 106%, which missed. The worst are its only two of transition metals: Ti(NMe2)4 with NH3 is ten million times too slow, for no known reason, and Fe(CO)4 with H2, which changes spin, 20,000 times too fast. Its 20 activation energies are off by 7 kJ/mol (42%), which missed. In that order CCSD(T), which lacks that Ti case, is off by 6%, 16%, elevenfold, eightfold and 21%. Four more cases have no calculated rate. Nearly all the rates are of silanes and germanes, and none is of Mo, W, Ru, Rh or Ir, nor of an exchange between centres, a silylation, an addition to an oxo or a transfer of O."], "members": [{"member": "SiH(CH3)3 + GeH2 → CH3Si(CH3)2GeH3", "note": "Its own record has doubts.", "ωB97M-V": -27.0, "PW6B95-D3(BJ)": -36.3, "PBE0-D3(BJ)": -52.0, "r²SCAN-D4": -59.7}, {"member": "SiH(CH3)3 + SiCl2 → CH3Si(CH3)2SiHCl2", "note": "Its own record has doubts.", "ωB97M-V": 54.9, "PW6B95-D3(BJ)": 40.6, "PBE0-D3(BJ)": 25.6, "r²SCAN-D4": 25.4}, {"member": "SiH(CH3)3 + SiF2 → CH3Si(CH3)2SiHF2", "note": "Its own record has doubts.", "ωB97M-V": 100.8, "PW6B95-D3(BJ)": 82.9, "PBE0-D3(BJ)": 69.6, "r²SCAN-D4": 64.5}, {"member": "SiH(CH3)3 + SiH2 → CH3Si(CH3)2SiH3", "note": "Its own record has doubts.", "ωB97M-V": -60.4, "PW6B95-D3(BJ)": -76.0, "PBE0-D3(BJ)": -88.9, "r²SCAN-D4": -93.7}, {"member": "SiH(CH3)3 + SiHCl → CH3Si(CH3)2SiH2Cl", "note": "Its own record has doubts.", "ωB97M-V": -11.0, "PW6B95-D3(BJ)": -25.4, "PBE0-D3(BJ)": -40.3, "r²SCAN-D4": -43.6}], "agreement": {"margin": 4.0, "all methods": {"on_each_member's_sign": {"agree": 5, "disagree": 0}, "on_each_pair's_order": {"agree": 10, "disagree": 0}}, "PW6B95-D3(BJ) against ωB97M-V": {"on_each_member's_sign": {"agree": 5, "disagree": 0}, "on_each_pair's_order": {"agree": 10, "disagree": 0}, "mean_difference": -14.3, "mean_absolute_difference_as_percent_of_the_mean_size": 28.1, "mean_absolute_difference_in_changes_between_members_as_percent_of_their_mean_size": 4.6}, "PBE0-D3(BJ) against ωB97M-V": {"on_each_member's_sign": {"agree": 5, "disagree": 0}, "on_each_pair's_order": {"agree": 10, "disagree": 0}, "mean_difference": -28.7, "mean_absolute_difference_as_percent_of_the_mean_size": 56.4, "mean_absolute_difference_in_changes_between_members_as_percent_of_their_mean_size": 3.3}, "r²SCAN-D4 against ωB97M-V": {"on_each_member's_sign": {"agree": 5, "disagree": 0}, "on_each_pair's_order": {"agree": 10, "disagree": 0}, "mean_difference": -32.9, "mean_absolute_difference_as_percent_of_the_mean_size": 64.7, "mean_absolute_difference_in_changes_between_members_as_percent_of_their_mean_size": 3.5}}}]}